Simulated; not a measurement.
{"material": "P4₂/ncm AuI(001) on P-42₁m BaSe₃(100)", "family": "junctions of semiconductors and insulators", "design": {"substrate": "BaSe3", "film": "AuI", "fit": 1}, "method": "One abrupt interface between two stoichiometric slabs in vacuum, at 0 K, with the film strained to the substrate. Indices are on the axes of each space group's standard setting. Each crystal was relaxed beforehand in r²SCAN+rVV10 in VASP. The learned potential PET-MAD ranked its faces and endings, and with D3 chose the arrangement, and but for magnetic metals and some other magnets set the film's thinning and inner displacements and each slab's far face, which DFT holds as they are. r²SCAN+rVV10 in our DFT code (PAW, 480 eV, dipole correction) relaxed up to 6 Å on each side of the interface, and the same atoms of each slab alone, for up to three pairs of endings. The values are those of the pair with the highest work of separation less the cost of its two cuts, which is the potential's less what the bare slabs gain in DFT. Band edges are those of the unstrained bulk crystals in HSE06, plus any spin–orbit shift from r²SCAN in VASP, lined up by the atoms' potentials in each slab's middle, and followed to the interface along any field there.", "check_against_measurements": {"summary": "The valence offsets were compared with published measurements on 103 pairs, whatever face was measured, and the conduction offsets on 40, many of them derived from measured gaps. They were 0.91 and 0.93 eV off (root mean square). Half of the valence offsets were within 0.38 eV, but 19 missed by over 1 eV, and the worst by 3.9 eV. Sorted afterwards, those with a face that is said to be made neutral by a partly filled plane, or with a warning of a field, did no better than predicting no change, and those with a gap of over 6 eV were about 1.2 eV off. The work and the dipole are unchecked. About a fifth of the library was added after this comparison: most of its magnets, ordered alloys and semimetals, every crystal of over 24 atoms, and those with Pr, Nd or a noble gas.", "properties": {"valence offset": {"bar": "missed, with a mean error in a change of 0.92 eV, against a bar of 0.35 and 1.76 for predicting no change", "least_change_taken_as_resolved": "0.95 eV"}, "conduction offset": {"bar": "missed, with a mean error in a change of 0.70 eV, against a bar of 0.35 and 1.42 for predicting no change", "least_change_taken_as_resolved": "0.95 eV"}}}, "warnings": ["Nothing tests how far the two crystals would react in time, or whether this interface could be grown. Other faces, endings or oxygen contents can give very different values."], "substrate": {"formula": "BaSe3", "space_group": "P-42_1m", "lattice_lengths_A": [7.308, 7.308, 4.229], "face": "(100)", "cells_in_the_ending": 1, "outer_planes_before_relaxing": "Se, BaSe at 1.4 Å, Se at 2.8 Å", "on_the_relaxed_bare_face": "each element's outermost atom lies at a depth of 0.0 Å for Se and 1.7 Å for Ba", "hse06_gap_eV": 1.86, "r2scan_rvv10_gap_without_spin_orbit_coupling_eV": 1.33, "spin_orbit_coupling_included": true, "bare_ionisation_energy_eV": 5.93, "bare_electron_affinity_eV": 4.08}, "film": {"formula": "AuI", "space_group": "P4_2/ncm", "lattice_lengths_A": [4.278, 4.278, 13.999], "face": "(001)", "cells_in_the_ending": 1, "outer_planes_before_relaxing": "I, Au₂ at 2.1 Å", "on_the_relaxed_bare_face": "each element's outermost atom lies at a depth of 0.0 Å for I and 2.1 Å for Au", "note": "The lattice lengths are the unstrained crystal's, and the bare levels the strained film's.", "hse06_gap_eV": 2.1, "r2scan_rvv10_gap_without_spin_orbit_coupling_eV": 1.67, "spin_orbit_coupling_included": true, "bare_ionisation_energy_eV": 5.12, "bare_electron_affinity_eV": 3.02}, "fit": "5 cells of AuI(001) on 3 of BaSe₃(100), with [100] along [001], in 92.7 Å² and 144 atoms; the film is strained by +2.5% and −1.1% in the plane and −0.6% along its normal", "values": {"valence_offset_eV": 0.46, "conduction_offset_eV": 0.71, "work_of_separation_J_per_m2": 0.23, "shortest_distance_across_A": 3.46, "interface_dipole_eV": -0.35, "alignment": "staggered (type II), with the lower conduction edge in BaSe₃ and the higher valence edge in AuI"}, "standard_errors": {}, "definitions": {"valence_offset_eV": "The film's valence edge less the substrate's.", "conduction_offset_eV": "The film's conduction edge less the substrate's.", "work_of_separation_J_per_m2": "The energy to part the interface into two relaxed slabs, with the film still strained.", "shortest_distance_across_A": "The shortest distance between an atom of the substrate and one of the film.", "interface_dipole_eV": "How far joining raises the film's levels against the substrate's, from where a common vacuum level puts them."}, "search": ["the learned potential PET-MAD, with D3's dispersion, relaxed 32 placings, and has a work of separation of 0.23 J/m² for this one", "BaSe₃ ends, before relaxing and in one cell of its face, in Se, BaSe at 1.4 Å, Se at 2.8 Å", "AuI ends, before relaxing and in one cell of its face, in I, Au₂ at 2.1 Å"], "other_endings": [], "bonding": "shortest distance across 3.46 Å (I–Se, the film's atom first); contacts within 1.17 times their covalent radii and 0.7 Å of both atoms' shortest: I–Ba 1.1 per nm² at 4.00 Å", "structure": {"cell_A": [[4.229, 0.0, 0.0], [0.0, 21.923, 0.0], [0.0, 0.0, 60.48]], "symbols": "Se Ba Se Se Se Ba Se Se Se Ba Se Se Se Ba Se Se Se Ba Se Se Se Ba Se Se Se Ba Se Se Se Ba Se Se Se Ba Se Se Se Ba Se Se Se Ba Se Se Se Ba Se Se Se Ba Se Se Se Ba Se Se Se Ba Se Se Se Ba Se Se Se Ba Se Se Se Ba Se Se Se Ba Se Se Se Ba Se Se Se Ba Se Se I Au Au I I Au Au I I Au Au I I Au Au I I Au Au I I Au Au I I Au Au I I Au Au I I Au Au I I Au Au I I Au Au I I Au Au I I Au Au I I Au Au I I Au Au I", "substrate_atoms": 84, "positions_from_the_learned_potential_A": [[2.11, 2.01, 7.47], [0.02, 0.09, 9.17], [0.78, 3.45, 8.77], [2.08, 4.96, 10.16], [2.17, 1.46, 11.25], [0.02, 3.71, 12.56], [3.5, 0.04, 12.64], [2.17, 5.91, 13.99], [2.06, 2.26, 14.85], [0.0, 0.0, 16.25], [0.72, 3.65, 16.25], [2.06, 5.05, 17.64], [2.17, 1.4, 18.5], [0.0, 3.65, 19.9], [3.5, 0.0, 19.9], [2.17, 5.91, 21.3], [2.06, 2.26, 22.16], [0.0, 0.0, 23.55], [0.72, 3.65, 23.55], [2.06, 5.05, 24.95], [2.17, 1.4, 25.81], [0.01, 3.62, 27.19], [3.49, 21.88, 27.15], [2.17, 5.87, 28.58], [2.06, 2.29, 29.46], [4.22, 21.92, 30.63], [0.73, 3.73, 30.86], [2.1, 5.06, 32.22], [2.11, 9.31, 7.47], [0.02, 7.4, 9.17], [0.78, 10.76, 8.77], [2.08, 12.26, 10.16], [2.17, 8.77, 11.25], [0.02, 11.02, 12.56], [3.5, 7.35, 12.64], [2.17, 13.22, 13.99], [2.06, 9.56, 14.85], [0.0, 7.31, 16.25], [0.72, 10.96, 16.25], [2.06, 12.36, 17.64], [2.17, 8.7, 18.5], [0.0, 10.96, 19.9], [3.5, 7.31, 19.9], [2.17, 13.22, 21.3], [2.06, 9.56, 22.16], [0.0, 7.31, 23.55], [0.72, 10.96, 23.55], [2.06, 12.36, 24.95], [2.17, 8.7, 25.81], [0.02, 10.89, 27.26], [3.49, 7.28, 27.18], [2.17, 13.17, 28.59], [2.08, 9.57, 29.62], [0.02, 7.18, 30.72], [0.78, 11.1, 30.98], [2.11, 12.53, 32.29], [2.11, 16.62, 7.47], [0.02, 14.7, 9.17], [0.78, 18.07, 8.77], [2.08, 19.57, 10.16], [2.17, 16.07, 11.25], [0.02, 18.33, 12.56], [3.5, 14.66, 12.64], [2.17, 20.53, 13.99], [2.06, 16.87, 14.85], [0.0, 14.62, 16.25], [0.72, 18.27, 16.25], [2.06, 19.67, 17.64], [2.17, 16.01, 18.5], [0.0, 18.27, 19.9], [3.5, 14.62, 19.9], [2.17, 20.53, 21.3], [2.06, 16.87, 22.16], [0.0, 14.62, 23.55], [0.72, 18.27, 23.55], [2.06, 19.67, 24.95], [2.17, 16.01, 25.81], [0.02, 18.2, 27.25], [3.48, 14.58, 27.18], [2.17, 20.48, 28.55], [2.07, 16.94, 29.65], [0.02, 14.52, 30.71], [0.76, 18.47, 30.98], [2.09, 19.98, 32.2], [1.84, 12.42, 53.01], [2.89, 11.33, 50.85], [0.79, 13.51, 50.86], [3.95, 10.22, 48.71], [1.84, 12.42, 46.02], [0.78, 11.32, 43.89], [2.9, 13.51, 43.88], [3.95, 10.23, 41.75], [1.81, 12.43, 39.03], [2.86, 11.34, 36.87], [0.82, 13.52, 36.84], [3.97, 10.28, 34.72], [1.84, 16.81, 53.01], [2.89, 15.71, 50.85], [0.79, 17.89, 50.86], [3.95, 14.6, 48.71], [1.84, 16.81, 46.02], [0.78, 15.71, 43.89], [2.9, 17.9, 43.88], [3.95, 14.62, 41.75], [2.02, 16.72, 39.13], [2.99, 15.66, 36.91], [0.88, 17.81, 37.03], [4.0, 14.64, 34.67], [1.84, 21.19, 53.01], [2.89, 20.1, 50.85], [0.79, 0.36, 50.86], [3.95, 18.99, 48.71], [1.84, 21.19, 46.02], [0.78, 20.09, 43.89], [2.9, 0.36, 43.88], [3.95, 19.0, 41.75], [1.64, 21.28, 38.97], [2.79, 20.13, 36.92], [0.73, 0.39, 36.71], [3.96, 18.88, 34.94], [1.84, 3.65, 53.01], [2.89, 2.56, 50.85], [0.79, 4.74, 50.86], [3.95, 1.45, 48.71], [1.84, 3.65, 46.02], [0.78, 2.55, 43.89], [2.9, 4.74, 43.88], [3.95, 1.46, 41.75], [2.04, 3.57, 38.96], [2.98, 2.54, 36.71], [0.95, 4.74, 36.88], [4.04, 1.52, 34.48], [1.84, 8.04, 53.01], [2.89, 6.95, 50.85], [0.79, 9.13, 50.86], [3.95, 5.84, 48.71], [1.84, 8.04, 46.02], [0.78, 6.94, 43.89], [2.9, 9.13, 43.88], [3.95, 5.85, 41.75], [1.7, 8.09, 39.13], [2.86, 7.07, 37.01], [0.72, 9.21, 36.94], [4.06, 6.06, 34.91]], "relaxed_positions_A": [[2.11, 2.01, 7.47], [0.02, 0.09, 9.17], [0.78, 3.45, 8.77], [2.08, 4.96, 10.16], [2.17, 1.46, 11.25], [0.02, 3.71, 12.56], [3.5, 0.04, 12.64], [2.17, 5.91, 13.99], [2.06, 2.26, 14.85], [0.0, 0.0, 16.25], [0.72, 3.65, 16.25], [2.06, 5.05, 17.64], [2.17, 1.4, 18.5], [0.0, 3.65, 19.9], [3.5, 0.0, 19.9], [2.17, 5.91, 21.3], [2.06, 2.26, 22.16], [0.0, 0.0, 23.55], [0.72, 3.65, 23.55], [2.06, 5.05, 24.95], [2.17, 1.4, 25.81], [0.01, 3.63, 27.2], [3.52, 21.9, 27.14], [2.18, 5.89, 28.56], [2.05, 2.32, 29.46], [4.23, 21.93, 30.59], [0.69, 3.74, 30.86], [2.09, 5.04, 32.25], [2.11, 9.31, 7.47], [0.02, 7.4, 9.17], [0.78, 10.76, 8.77], [2.08, 12.26, 10.16], [2.17, 8.77, 11.25], [0.02, 11.02, 12.56], [3.5, 7.35, 12.64], [2.17, 13.22, 13.99], [2.06, 9.56, 14.85], [0.0, 7.31, 16.25], [0.72, 10.96, 16.25], [2.06, 12.36, 17.64], [2.17, 8.7, 18.5], [0.0, 10.96, 19.9], [3.5, 7.31, 19.9], [2.17, 13.22, 21.3], [2.06, 9.56, 22.16], [0.0, 7.31, 23.55], [0.72, 10.96, 23.55], [2.06, 12.36, 24.95], [2.17, 8.7, 25.81], [0.02, 10.9, 27.27], [3.52, 7.3, 27.17], [2.18, 13.19, 28.57], [2.07, 9.61, 29.63], [0.03, 7.17, 30.69], [0.75, 11.11, 31.0], [2.11, 12.54, 32.31], [2.11, 16.62, 7.47], [0.02, 14.7, 9.17], [0.78, 18.07, 8.77], [2.08, 19.57, 10.16], [2.17, 16.07, 11.25], [0.02, 18.33, 12.56], [3.5, 14.66, 12.64], [2.17, 20.53, 13.99], [2.06, 16.87, 14.85], [0.0, 14.62, 16.25], [0.72, 18.27, 16.25], [2.06, 19.67, 17.64], [2.17, 16.01, 18.5], [0.0, 18.27, 19.9], [3.5, 14.62, 19.9], [2.17, 20.53, 21.3], [2.06, 16.87, 22.16], [0.0, 14.62, 23.55], [0.72, 18.27, 23.55], [2.06, 19.67, 24.95], [2.17, 16.01, 25.81], [0.02, 18.22, 27.26], [3.51, 14.6, 27.17], [2.18, 20.5, 28.53], [2.07, 16.97, 29.65], [0.03, 14.54, 30.69], [0.74, 18.49, 30.99], [2.1, 20.0, 32.21], [1.85, 12.42, 53.02], [2.9, 11.33, 50.86], [0.8, 13.51, 50.86], [3.96, 10.22, 48.71], [1.85, 12.42, 46.02], [0.79, 11.32, 43.89], [2.91, 13.51, 43.89], [3.96, 10.23, 41.75], [1.82, 12.44, 39.01], [2.86, 11.34, 36.86], [0.81, 13.52, 36.83], [3.98, 10.29, 34.73], [1.85, 16.8, 53.02], [2.9, 15.71, 50.86], [0.8, 17.89, 50.86], [3.96, 14.6, 48.71], [1.85, 16.8, 46.02], [0.79, 15.7, 43.89], [2.91, 17.89, 43.89], [3.96, 14.61, 41.75], [2.02, 16.71, 39.12], [2.99, 15.66, 36.9], [0.88, 17.8, 37.02], [3.98, 14.63, 34.67], [1.85, 21.19, 53.02], [2.9, 20.09, 50.86], [0.8, 0.35, 50.86], [3.96, 18.99, 48.71], [1.85, 21.19, 46.02], [0.79, 20.09, 43.89], [2.91, 0.35, 43.89], [3.96, 19.0, 41.75], [1.63, 21.3, 38.95], [2.77, 20.14, 36.9], [0.73, 0.39, 36.69], [3.95, 18.87, 34.96], [1.85, 3.65, 53.02], [2.9, 2.56, 50.86], [0.8, 4.74, 50.86], [3.96, 1.45, 48.71], [1.85, 3.65, 46.02], [0.79, 2.55, 43.89], [2.91, 4.74, 43.89], [3.96, 1.46, 41.75], [2.05, 3.56, 38.94], [2.99, 2.54, 36.7], [0.96, 4.72, 36.87], [4.05, 1.54, 34.48], [1.85, 8.03, 53.02], [2.9, 6.94, 50.86], [0.8, 9.12, 50.86], [3.96, 5.83, 48.71], [1.85, 8.03, 46.02], [0.79, 6.93, 43.89], [2.91, 9.12, 43.89], [3.96, 5.84, 41.75], [1.71, 8.1, 39.11], [2.85, 7.07, 36.99], [0.72, 9.22, 36.93], [4.06, 6.04, 34.92]], "largest_force_eV_per_A": 0.02}, "run_times": ["structure search with the learned potential PET-MAD and D3 (144 atoms): 156 s on 16 vCPUs (AMD EPYC).", "r²SCAN+rVV10 potentials and edges of a bulk crystal in our DFT code, 2 runs (8 atoms): 5 to 6 s each on 16 vCPUs (AMD EPYC).", "HSE06 band edges of a bulk crystal in our DFT code, 2 runs (8 atoms): 18 to 23 s each on 16 vCPUs (AMD EPYC).", "r²SCAN+rVV10 relaxation of a slab in our DFT code, 3 runs (60 to 144 atoms): 100 to 656 s each on 16 vCPUs (AMD EPYC).", "r²SCAN+rVV10 single point of a slab in our DFT code, 3 runs (60 to 144 atoms): 74 to 517 s each on 16 vCPUs (AMD EPYC)."]}